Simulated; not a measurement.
{"formula": "Fr2NaTlF6", "space_group": "Fm-3m", "property": "electric field gradients and quadrupole couplings", "method": {"name": "r²SCAN", "program": "dft", "known_error": "In our tests on 74 crystals, 83 quadrupole couplings of various elements lay typically 10% from the measured ones, and within 25% four times in five, though small ones can be far off."}, "notes": ["The gradients are for atoms at rest. Vzz is the tensor's principal value of largest size.", "Spin–orbit coupling is left out, which can move the gradients at and beside Tl. In our tests it moved some heavy elements' by next to nothing, and Bi's in Bi₂Se₃ by over half.", "The remaining notes are on the crystal's structure and ground state.", "Nearly all the compounds of Fr from which the hull is built are copies of like elements' compounds, so a missing competing phase is likelier than usual.", "The gap of a halide in r²SCAN is typically 25 to 35% too narrow, by our tests.", "With spin–orbit coupling a gap in r²SCAN is usually too narrow, so it needn't be nearer the real one than the gap without."], "structure": {"cell": {"a": 9.101}, "sites": [["Fr", "8c", 0.25, 0.25, 0.25], ["Na", "4a", 0, 0, 0], ["Tl", "4b", 0.5, 0.5, 0.5], ["F", "24e", 0.2597, 0, 0]], "relaxed_in": "r²SCAN", "starting_structure": "a guess, made by putting other elements into another crystal's structure, with its cell estimated from like compounds, by learned potentials and a fit to DFT's volumes"}, "values": {"sites": {"Fr": {"Vzz_1e21_V_per_m2": 0.0}, "Na": {"Vzz_1e21_V_per_m2": 0.0}, "Tl": {"Vzz_1e21_V_per_m2": 0.0}, "F": {"Vzz_1e21_V_per_m2": 10.1, "asymmetry": 0.0, "Vzz_axis": "along ⟨100⟩ (along its bonds to Na and Tl)"}}}, "ground_state": {"method": "r²SCAN", "program": "dft", "energy_above_hull_meV_per_atom": 0, "magnetic_order": "none"}, "notes_on_the_results": {"notes": ["Among the atoms of F, Vzz lies along 3 different directions.", "By Löwdin's projections, F's p orbital along the axis of Vzz holds 1.80 electrons, and the two across it 1.96 each on average. These counts move charge from anions to cations, so they compare only between sites with like neighbours, and to about 0.03 electron. In our tests an imbalance of under 0.2 electron followed the gradient poorly."]}, "run_times": {"this_property": ["r²SCAN single point with electric field gradients (10 atoms, 6×6×6 k-mesh): 11 s on 4 vCPUs (Intel Xeon).", "r²SCAN single point (10 atoms, 6×6×6 k-mesh): 11 s on 4 vCPUs (Intel Xeon).", "Together these used 88 vCPU-seconds."]}}